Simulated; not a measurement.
{"formula": "Y2Ni4Al5", "space_group": "Fmmm", "property": "Bader charges", "method": {"name": "r²SCAN, with Bader's analysis of the density", "program": "our DFT code", "known_error": "In our tests on over 100 crystals, our DFT code's and VASP's mean charges of an element differed by 0.01 e in the median, and by about 0.3 e at most, in perchlorates, where our DFT code's match a calculation with all the electrons."}, "notes": ["Sites are numbered by element in the order of the structure's list, and are given only where an element's atoms differ by 0.05 e or more.", "A Bader charge is not an oxidation state: in a salt it's usually smaller, and in an alloy it also counts how the atoms share the space.", "Our own script averages the atoms' charges, and gives any maximum of the density on a bond between two like atoms of a non-metal or metalloid to those atoms.", "Electrons between the atoms, as in an electride, count as an atom's unless the density has a maximum there."], "values": {"mean_charges_e": {"Y": 1.68, "Ni": -2.28, "Al": 1.15}, "charges_of_unlike_sites_e": {"Al1": 1.21, "Al2": 0.97, "Al3": 1.3}, "mean_basin_volumes_Å3": {"Y": 15.7, "Ni": 23.4, "Al": 10.7}}, "structure": {"cell": {"a": 5.238, "b": 9.01, "c": 15.148}, "sites": [["Y", "8i", 0, 0, 0.3675], ["Ni", "16m", 0, 0.1573, 0.1297], ["Al", "4a", 0, 0, 0], ["Al", "8e", 0.25, 0.25, 0], ["Al", "8f", 0.25, 0.25, 0.25]], "relaxed_in": "r²SCAN", "starting_structure": "a guess, made by putting other elements into a known structure and scaling its cell"}, "ground_state": {"method": "r²SCAN", "program": "our DFT code", "energy_above_hull_meV_per_atom": 84, "magnetic_order": "none"}, "run_times": {"this_property": ["Our DFT code, r²SCAN single point with Bader charges (11 atoms, 480 k-points): 39 s on 4 vCPUs (AMD EPYC)."]}}